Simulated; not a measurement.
{"formula": "RaRhF6", "space_group": "R-3m", "property": "magnetic ground state among collinear orders", "method": {"name": "r²SCAN", "program": "dft", "known_error": "On insulators without a U in our tests, it told rightly whether a magnet has a net moment or is an antiferromagnet in 124 of 135, missed measured ordered moments by 0.4 μB on average, and gave an order to 9 of 22 that really have none."}, "notes": ["The moments are spins alone, and a site's is that within a sphere whose radius is about 0.4 of its atom's shortest bond. That holds only a third to three quarters of a 4d or 5d ion's spin.", "The values with spin–orbit coupling rest on a further run, with no atom moved and the spins started along c. All the others leave it out.", "Nearly all the compounds of Ra from which the hull is built are copies of like elements' compounds, so a missing competing phase is likelier than usual.", "The magnetic orders were compared without spin–orbit coupling, which is strong on Rh, and can change which is lowest."], "caution": "Some of these results are doubtful; see the notes after them.", "structure": {"cell": {"a": 7.602, "c": 7.353}, "sites": [["Ra", "3a", 0, 0, 0], ["Rh", "3b", 0, 0, 0.5], ["F", "18h", 0.1159, 0.8841, 0.6581]], "relaxed_in": "r²SCAN", "starting_structure": "a guess, made by putting other elements into another crystal's structure, with its cell estimated from like compounds, by learned potentials and a fit to DFT's volumes"}, "values": {"magnetic_order": "ferromagnetic", "kind_of_order_is_decided_in_this_method": false, "net_moment_μB_per_formula_unit": 1.0, "magnetisation_T": 0.095, "site_moments_μB": {"Rh": 0.58, "F": [0.06, -0.01]}, "with_spin_orbit": {"sizes_of_spin_moments_μB": {"Rh": 0.57}, "net_spin_moment_μB_per_formula_unit": 0.99}, "without_it_on_the_same_k_points": {"sizes_of_spin_moments_μB": {"Rh": 0.58}, "net_spin_moment_μB_per_formula_unit": 1.0}, "list_of_orders_from_another_structure_or_filling": [{"order": "parallel spins", "energy_meV_per_magnetic_atom": 0}, {"order": "spins opposed in all of the Rh–Rh pairs at 4.92 Å and none at 5.08 Å", "energy_meV_per_magnetic_atom": 0.2}, {"order": "spins opposed in none of the Rh–Rh pairs at 4.92 Å and half at 5.08 Å", "energy_meV_per_magnetic_atom": 0.4}, {"order": "spins opposed in none of the Rh–Rh pairs at 4.92 Å and all at 5.08 Å", "energy_meV_per_magnetic_atom": 0.9}]}, "ground_state": {"method": "r²SCAN", "program": "dft", "energy_above_hull_meV_per_atom": 0}, "notes_on_the_results": {"notes": ["By their coarse meshes of k-points, the list's energies can be several meV off.", "The runs in the list of orders had another structure, spin state or filling of the orbitals than the ground state, so their energies don't measure the coupling of its spins.", "The magnetic order is undecided, since the lowest states are too close to rank with confidence. One of them has opposed spins and no net moment, and the values are for another.", "This is the lowest state found from 13 collinear starts. The list's distances and energies, per Rh, are from rougher runs with fewer k-points, on one structure close to the final one. With the two compared states relaxed and with the full k-points, the best other state (spins opposed in none of the pairs at 4.92 Å and half at 5.08 Å) lies 0.3 meV per Rh higher. In the rougher runs, an opposed order at +1.0 meV per Rh has a gap in r²SCAN that is 0.14 eV wider than parallel spins'. The list leaves out further states, from +1.0 up.", "Parallel spins gain 101 meV per Rh on leaving the crystal's symmetry, under which the electrons share a degenerate level's orbitals equally. That comes from filling some of those orbitals rather than others, together with the distortion, and mostly from the filling if the atoms hardly move.", "A distortion to a lower symmetry strains the crystal by up to 2.2% and shifts atoms by up to 0.02 Å, which is averaged out in the structure that is given. Before that averaging, Rh has 6 F (4 at 1.90 and 2 at 1.95 Å).", "Without a U, the gap in r²SCAN of a compound with moments on an open d shell can be several times too narrow."]}}